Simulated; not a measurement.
{"formula": "Ta3PdAg", "space_group": "I4mm", "property": "orbital make-up of the electronic states", "method": {"name": "r²SCAN, with Löwdin's projections of the states", "program": "our DFT code", "known_error": "In our tests on 61 crystals, our DFT code and VASP agreed within 0.05 eV on a centre and 1 point on a share nine times in ten, but another choice of orbitals often changes a share by 10 to 60% of itself, and typically moves a centre by 0.1 eV, or by 0.3 for an early metal's d and 0.7 for a metal's p."}, "notes": ["Our DFT code projects the states on free atoms' orbitals, made orthogonal by Löwdin's method, and our own script averages over energy, so counts and shares are approximate.", "A shell's centre is the mean energy of the middle 80% of its filled states, over all its element's atoms, and its marks are the means around their 10% and 90% points. Its count includes its share of the bonds, so a formally empty shell has one too.", "Energies are from the Fermi level, and states are counted down to −12 eV, or −17 for Ta 5d. A shell may have gaps between its marks, so its centre is a mean and needn't be a level. Weight in a distant band can pull a mark far out, and the centre too.", "Densities of states are of both spins, and are converged to about 5%, except beside narrow peaks and in dips. Those at the Fermi level are averaged over about 0.1 eV, so beside a steep edge they take in its tail.", "The rest of the states lies in shells that aren't named, such as most elements' outer s, or in no orbital, as between the atoms. Most metals' empty p shells aren't projected on, so their neighbours' counts and shares take in part of that weight.", "These states are calculated without spin–orbit coupling, which would split Ta 5d."], "structure": {"cell": {"a": 3.323, "c": 15.481}, "sites": [["Ta", "2a", 0, 0, 0], ["Ta", "2a", 0, 0, 0.2045], ["Ta", "2a", 0, 0, 0.5991], ["Pd", "2a", 0, 0, 0.7969], ["Ag", "2a", 0, 0, 0.3961]], "relaxed_in": "r²SCAN", "starting_structure": "a guess, made by putting other elements into a known structure and scaling its cell"}, "values": {"filled_shells": {"Ta 5d": {"electrons_per_atom": 4.0, "centre_eV": -2.16, "lower_mark_eV": -4.8, "upper_mark_eV": -0.5}, "Pd 4d": {"electrons_per_atom": 9.2, "centre_eV": -3.56, "lower_mark_eV": -5.4, "upper_mark_eV": -1.9}, "Ag 4d": {"electrons_per_atom": 9.7, "centre_eV": -5.47, "lower_mark_eV": -6.2, "upper_mark_eV": -3.4}}, "states_at_the_fermi_level_per_eV_per_atom": 0.53, "mean_states_per_eV_per_atom_in_ranges_from_the_fermi_level": {"−1.5 to 0 eV": 0.82, "−0.3 to 0 eV": 0.57, "0 to 0.3 eV": 0.66, "0 to 1.5 eV": 0.54}, "shares_at_the_fermi_level_percent": {"Ta 5d": 69, "Pd 4d": 7, "Ag 4d": 2, "the rest": 22}, "states_at_the_fermi_level_per_eV_per_atom_of_its_element": {"Ta 5d": 0.61, "Pd 4d": 0.18, "Ag 4d": 0.057}}, "ground_state": {"method": "r²SCAN", "program": "our DFT code", "energy_above_hull_meV_per_atom": 79, "magnetic_order": "none"}, "notes_on_the_results": {"notes": ["Within 1.5 eV of the Fermi level the density of states, per eV and atom and averaged over about 0.1 eV, is highest (1.02) at −1.25 eV. It stays above half of that from −2.18 to +0.72 eV, which reaches beyond those 1.5 eV. Within 1.5 eV of the Fermi level it is lowest (0.28) at +0.90 eV."]}, "run_times": {"this_property": ["Our DFT code, r²SCAN single point with density of states (5 atoms, 11×11×11 k-mesh, 20×20×20 k-mesh for the density of states): 27 s on 16 vCPUs (AMD EPYC)."]}}